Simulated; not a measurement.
{"reaction": "Ru(Me-amd)2(CO)2 + HCOOH → Ru(Me-amd)(HCOO)(CO)2 + HMe-amd", "what": "Protolysis in the gas: the HCOO of HCOOH takes the place of Me-amd on Ru, and that leaves with its H.", "abbreviations": {"HMe-amd": "N,N'-dimethylacetamidine, C4H10N2", "Me-amd": "N,N'-dimethylacetamidinate, C4H9N2", "HCOO": "formate"}, "about": "One reaction of two uncharged molecules in the gas. The first is a precursor for atomic layer or chemical vapour deposition, a fragment of one or the product of its earlier exchanges, and the other a co-reactant, etchant, by-product or radical that it may meet. Such reactions run where doses overlap, and are only analogues of those on a surface. The reaction was listed by rule, so the same pair may react faster in another way, and its molecules may never have been made. Each is taken as a monomer, though some, such as BH3 and many of Al's, dimerise. Formulas show which atoms are joined, and no multiple bonds.", "method": {"program": "PySCF 2.15.1, in Gaussian basis sets with density fitting. Elements beyond Kr have scalar-relativistic core potentials, and lighter ones no relativity.", "search": "The learned potential OrbMol-v2 searched each molecule's shapes, conformers and spins. It sought the path from random guesses with the bonds half made, and by drawing the free molecules together, and followed each saddle down on both sides. Isomers of one complex are taken to interconvert freely.", "structures": "The lowest few forms of each molecule and the lowest path's saddles were relaxed in ωB97X-D3(BJ), in def2-TZVP with def2-SVP on C and H. So were that path's intermediates, and the reactants' complex and the deepest one where the potential binds them by over 34 kJ/mol, in one whole spin. That functional also gave the harmonic vibrations (by finite differences), the dipoles, the Mayer bond orders and the Hirshfeld charges, whose free atoms are spherical, spin-restricted Hartree–Fock ones.", "energies": "Single points on those structures in def2-TZVPD, with no counterpoise correction. ωB97M-V is the main method, and each molecule has the spin that is lowest in it. Open shells are unrestricted, and so is a singlet saddle, pair's complex or molecule with a partly filled d shell, where ωB97X-D3(BJ) finds that lower. Those states were tested for stability only in that functional, from which the others start. The d⁰ molecules of Cr, Ru and Os were tested too, unless a doubt says otherwise, but are taken as open shells only where all four functionals prefer that by 8 kJ/mol or more, since exact exchange favours it. Other singlet molecules are restricted and untested. r²SCAN has no exact exchange, and usually puts barriers too low. Spin–orbit coupling is left out, but for the levels of free O, OH and halogen atoms, which are from separate first-order PBE0 runs in our DFT code.", "thermal_terms": "Ideal gases at 1 bar, of rigid rotors with unscaled harmonic vibrations, each in one conformer. The entropy of modes under about 100 cm⁻¹ is damped by Grimme's formula. All the methods share these terms.", "rates": "Transition-state theory from the free reactants over each saddle, with Eckart's tunnelling. That is in series with their meeting, as hard spheres 5 Å across, and with the products' parting, by detailed balance with such a meeting (or for a single product, with its falling apart at kT/h). They're forward rates, in the limit of high pressure, with any complex in a steady state. An error of 10 kJ/mol changes one eightfold at 300 °C. The shared entropies' error can be tenfold too, and isn't in the spread."}, "known_errors": ["Against measurements on small molecules, ωB97M-V missed three of our five marks. Its reaction enthalpies are off by 7 kJ/mol on average (8%) in 27 cases with no transition metal, which passed, and by 20 (24%) in 14 with one, which missed. Its 16 rates of abstraction are off threefold on average, which passed. Its 12 other rates are off twentyfold, and their changes between like cases by 106%, which missed. The worst are its only two of transition metals: Ti(NMe2)4 with NH3 is ten million times too slow, for no known reason, and Fe(CO)4 with H2, which changes spin, 20,000 times too fast. Its 20 activation energies are off by 7 kJ/mol (42%), which missed. In that order CCSD(T), which lacks that Ti case, is off by 6%, 16%, elevenfold, eightfold and 21%. Four more cases have no calculated rate. Nearly all the rates are of silanes and germanes, and none is of Mo, W, Ru, Rh or Ir, nor of an exchange between centres, a silylation, an addition to an oxo or a transfer of O.", "In 47 random cases with a rate, most of them small, a separate search from other random starts gave one over ten times higher in 1 (2%), by 300,000 times, and over ten times lower in 2.", "DFT refines only the potential's lowest saddle for a stage, unless that fails. "], "molecules": {"Ru(Me-amd)2(CO)2": {"spin": "singlet", "reacting_bonds": ["Ru–N 2.09 Å, order 0.52; summed over that group's 2 donor atoms, 1.02"], "charges_e": ["Ru +0.42"], "dipole_D": 4.55, "symmetry_number": 2}, "HCOOH": {"spin": "singlet", "reacting_bonds": ["H–O 0.97 Å, order 0.95"], "dipole_D": 1.52, "symmetry_number": 1}, "Ru(Me-amd)(HCOO)(CO)2": {"spin": "singlet", "reacting_bonds": ["Ru–O 2.15 Å, order 0.45; summed over that group's 2 donor atoms, 0.86"], "charges_e": ["Ru +0.44"], "dipole_D": 3.86, "symmetry_number": 1}, "HMe-amd": {"spin": "singlet", "reacting_bonds": ["H–N 1.00 Å, order 0.97"], "dipole_D": 2.53, "symmetry_number": 1}}, "reaction_enthalpy_at_298_K_kJ_mol": {"ωB97M-V": 1.0, "PW6B95-D3(BJ)": 3.7, "PBE0-D3(BJ)": 11.4, "r²SCAN-D4": 0.7, "range": "10.7 kJ/mol, of values near zero", "signs": "too near zero to tell"}, "of_which_zero_point_kJ_mol": 3.9, "reaction_entropy_at_298_K_J_mol_K": 12.5, "ωB97M-V_reaction_free_energy_at_1_bar_kJ_mol": {"100 °C": -4.9, "200 °C": -8.1, "300 °C": -11.7, "400 °C": -15.4}, "paths": [{"whole_spin": "singlet", "tries": 264, "path": "The lowest found. A lower one may exist.", "stages": [{"saddle_between": "the reactants' complex and the products' complex, by descents on the potential, whose saddle is like this one", "imaginary_mode_cm-1": "121i", "enthalpy_over_the_free_reactants_at_298_K_kJ_mol": {"ωB97M-V": 7.6, "PW6B95-D3(BJ)": 12.5, "PBE0-D3(BJ)": 8.7, "r²SCAN-D4": -1.5, "range": "14.0 kJ/mol, of values near zero", "signs": "too near zero to tell"}, "of_which_zero_point_kJ_mol": 4.3, "entropy_at_298_K_J_mol_K": -195.3, "parting": ["Ru–N 2.10 Å, order 0.44; summed over that group's 2 donor atoms, 0.63", "H–O 1.52 Å, order 0.34"], "forming": ["Ru–O 2.98 Å, order 0.11", "H–N 1.09 Å, order 0.72"], "charge_on_the_first_reactants_atoms_e": 0.43, "structure_Å": "Ru 0.00 0.00 0.00; C -1.91 1.83 1.99; H -1.93 2.58 1.18; H -2.93 1.41 2.08; H -1.69 2.38 2.92; N -0.91 0.85 1.69; C -0.71 -0.26 2.41; C -1.41 -0.56 3.70; H -1.53 0.36 4.29; H -0.87 -1.30 4.30; H -2.42 -0.96 3.48; N 0.13 -1.06 1.78; C 0.50 -2.40 2.13; H -0.10 -3.13 1.56; H 1.57 -2.56 1.89; H 0.38 -2.59 3.21; C -3.82 -0.05 -0.54; H -4.12 0.69 0.22; H -4.52 0.00 -1.39; H -3.90 -1.05 -0.09; N -2.43 0.13 -0.93; C -1.97 1.31 -1.45; C -2.93 2.35 -1.94; H -2.42 3.27 -2.28; H -3.53 1.95 -2.77; H -3.62 2.62 -1.13; N -0.68 1.40 -1.41; C 0.09 2.46 -2.02; H -0.45 3.00 -2.80; H 0.42 3.18 -1.25; H 0.99 2.02 -2.47; C 1.59 0.79 0.30; O 2.59 1.32 0.51; C 0.80 -1.18 -1.26; O 1.33 -1.89 -1.98; O -1.41 -2.61 -0.22; C -1.77 -2.87 -1.39; H -1.95 -3.94 -1.67; O -1.94 -2.02 -2.31; H -2.10 -0.73 -1.51"}], "lowest_complexes_found": [{"what": "the products' complex", "enthalpy_over_the_free_reactants_at_298_K_kJ_mol": {"ωB97M-V": -109.7, "PW6B95-D3(BJ)": -100.4, "PBE0-D3(BJ)": -100.2, "r²SCAN-D4": -110.3, "range": "10.1 kJ/mol, 10% of their mean size", "signs": "agree"}, "entropy_at_298_K_J_mol_K": -198.3, "parting": ["Ru–N 2.13 Å, order 0.40", "H–O 1.84 Å, order 0.15"], "forming": ["Ru–O 2.12 Å, order 0.44; summed over that group's 2 donor atoms, 0.47", "H–N 1.02 Å, order 0.90"], "charge_on_the_first_reactants_atoms_e": 0.31}, {"what": "the reactants' complex", "enthalpy_over_the_free_reactants_at_298_K_kJ_mol": {"ωB97M-V": -47.8, "PW6B95-D3(BJ)": -42.6, "PBE0-D3(BJ)": -49.0, "r²SCAN-D4": -49.8, "range": "7.2 kJ/mol, 15% of their mean size", "signs": "agree"}, "entropy_at_298_K_J_mol_K": -170.2, "parting": ["Ru–N 2.09 Å, order 0.49; summed over that group's 2 donor atoms, 0.92", "H–O 1.02 Å, order 0.88"], "forming": ["Ru–O 3.84 Å, order 0.00", "H–N 1.67 Å, order 0.09"], "charge_on_the_first_reactants_atoms_e": 0.12}]}], "rates": {"°C": [100, 200, 300, 400], "log10_rate_constant_cm3_per_molecule_and_s": {"ωB97M-V": [-17.6, -17.1, -16.7, -16.5], "PW6B95-D3(BJ)": [-18.3, -17.7, -17.2, -16.8], "PBE0-D3(BJ)": [-17.8, -17.2, -16.9, -16.6], "r²SCAN-D4": [-16.3, -16.1, -15.9, -15.8], "range": [2.0, 1.6, 1.3, 1.0]}, "ωB97M-V_log10_chance_per_collision": [-8.1, -7.7, -7.4, -7.1], "ωB97M-V_limited_at_300_°C_by": "a saddle", "ωB97M-V_tunnelling_factor_at_the_highest_saddle": [1.0, 1.0, 1.0, 1.0]}, "run_times": ["search over shapes, conformers and spins, with the learned potential OrbMol-v2 (35 atoms): 506 s on 16 vCPUs (AMD EPYC).", "ωB97X-D3(BJ) relaxations and vibrations, and single points in four functionals, in PySCF (35 atoms): 7,007 s on 32 vCPUs (AMD EPYC).", "search over shapes, conformers and spins, with the learned potential OrbMol-v2, 3 runs (5 to 24 atoms): 21 to 238 s each on 4 vCPUs (AMD EPYC).", "ωB97X-D3(BJ) relaxations and vibrations, and single points in four functionals, in PySCF (5 atoms): 63 s on 4 vCPUs (AMD EPYC).", "ωB97X-D3(BJ) relaxations and vibrations, and single points in four functionals, in PySCF (24 atoms): 3,118 s on 16 vCPUs (AMD EPYC).", "ωB97X-D3(BJ) relaxations and vibrations, and single points in four functionals, in PySCF (16 atoms): 518 s on 8 vCPUs (Intel Xeon).", "search for a reaction's path, with the learned potential OrbMol-v2, 3 runs (40 atoms): 1,815 to 3,014 s each on 16 vCPUs (AMD EPYC, Intel Xeon).", "ωB97X-D3(BJ) saddle search and vibrations, and single points in four functionals, in PySCF (40 atoms): 9,885 s on 32 vCPUs (Intel Xeon).", "ωB97X-D3(BJ) relaxation of a complex, its vibrations, and single points in four functionals, in PySCF, 2 runs (40 atoms): 14,373 to 18,118 s each on 32 vCPUs (AMD EPYC)."]}